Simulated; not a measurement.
{"series": "Substitutional Re at the 1/2⟨111⟩ screw dislocation in bcc elements", "what_changes": "the host", "about": "These values are gathered from the members' own records, and the series may have further members that aren't given here. A pair of members is compared in the methods that have both. The methods disagree on it if two put it in opposite orders, each by more than any stated margin, and it's otherwise too close to tell if one is within that margin. Signs are counted likewise. A percentage is null where the mean size is within the margin. Agreement between methods doesn't show that they're right.", "quantities": [{"quantity": "the binding energy at the best place found, in eV (positive for attraction)", "methods_and_checks": ["Plane-wave PAW DFT, on periodic arrays of dislocations 1 to 4 nm apart. PBEsol relaxed the structures, or RPBE those of Fe, Co and Ni, and the other methods are single points. This kind of calculation narrowly missed its check against measurements. r²SCAN gave 9 of 13 bindings within a factor of 1.5 (median error 18%), while H in Al, N in Fe, O in Ta and Ag in Al were 36 to 70% too weak. Differences between like cases had 13 of 16 signs right, but a median error of 53%, where 50% was allowed. That covers only the hosts Al, Fe, Ni, Cu, Ag, Ta and W."], "members": [{"member": "Nb", "note": "Its record lists doubts.", "PBEsol": -0.05, "r²SCAN": -0.03, "RPBE": -0.03}, {"member": "Mo", "PBEsol": 0.13, "r²SCAN": 0.09, "RPBE": 0.11}, {"member": "Ta", "note": "Its record lists doubts.", "PBEsol": -0.04, "r²SCAN": -0.03, "RPBE": -0.02}, {"member": "W", "PBEsol": 0.24, "r²SCAN": 0.22, "RPBE": 0.22}], "agreement": {"margin": 0.03, "all methods": {"on_each_member's_sign": {"agree": 2, "disagree": 0, "too_close_to_tell": 2}, "on_each_pair's_order": {"agree": 5, "disagree": 0, "too_close_to_tell": 1}}, "r²SCAN against PBEsol": {"on_each_member's_sign": {"agree": 2, "disagree": 0, "too_close_to_tell": 2}, "on_each_pair's_order": {"agree": 5, "disagree": 0, "too_close_to_tell": 1}, "mean_difference": -0.0075, "mean_absolute_difference_as_percent_of_the_mean_size": 19.6, "mean_absolute_difference_in_changes_between_members_as_percent_of_their_mean_size": 20.2}, "RPBE against PBEsol": {"on_each_member's_sign": {"agree": 2, "disagree": 0, "too_close_to_tell": 2}, "on_each_pair's_order": {"agree": 5, "disagree": 0, "too_close_to_tell": 1}, "mean_difference": 0.0, "mean_absolute_difference_as_percent_of_the_mean_size": 17.4, "mean_absolute_difference_in_changes_between_members_as_percent_of_their_mean_size": 15.4}}}]}